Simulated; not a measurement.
{"formula": "La10NiSi5", "space_group": "Fmm2", "property": "orbital make-up of the electronic states", "method": {"name": "r²SCAN, with Löwdin's projections of the states", "program": "our DFT code", "known_error": "In our tests on 61 crystals, our DFT code and VASP agreed within 0.05 eV on a centre and 1 point on a share nine times in ten, but another choice of orbitals often changes a share by 10 to 60% of itself, and typically moves a centre by 0.1 eV, or by 0.3 for an early metal's d and 0.7 for a metal's p."}, "notes": ["Our DFT code projects the states on free atoms' orbitals, made orthogonal by Löwdin's method, and our own script averages over energy, so counts and shares are approximate.", "A shell's centre is the mean energy of the middle 80% of its filled states, over all its element's atoms, and its marks are the means around their 10% and 90% points. Its count includes its share of the bonds, so a formally empty shell has one too.", "Energies are from the Fermi level, and states are counted down to −12 eV, or −17 for La 5d and Si 3p. A shell may have gaps between its marks, so its centre is a mean and needn't be a level. Weight in a distant band can pull a mark far out, and the centre too.", "Densities of states are of both spins, and are converged to about 5%, except beside narrow peaks and in dips. Those at the Fermi level are averaged over about 0.1 eV, so beside a steep edge they take in its tail.", "The rest of the states lies in shells that aren't named, such as most elements' outer s, or in no orbital, as between the atoms. Most metals' empty p shells aren't projected on, so their neighbours' counts and shares take in part of that weight.", "The d shell of La is wide enough to take in part of the neighbours' states, so its weight in the filled states and at the Fermi level can be too high.", "The f shell of La is empty in the free atom, so its count is mixed in from other states, and its weight in the filled states and at the Fermi level depends much on the projection.", "The remaining notes are on the crystal's structure and ground state.", "r²SCAN can give a metal moments that are too large, or that the real one lacks, and can choose the wrong order."], "structure": {"cell": {"a": 11.001, "b": 14.44, "c": 11.345}, "sites": [["La", "8c", 0, 0.144, 0], ["La", "8c", 0, 0.1582, 0.34], ["La", "8d", 0.2127, 0, 0.447], ["La", "16e", 0.1745, 0.1447, 0.681], ["Ni", "4a", 0, 0, 0.583], ["Si", "4a", 0, 0, 0.7954], ["Si", "8b", 0.25, 0.25, 0.4279], ["Si", "8d", 0.1125, 0, 0.1785]], "relaxed_in": "r²SCAN", "starting_structure": "a guess, made by putting other elements into another crystal's structure, and relaxing or resizing it with learned potentials"}, "values": {"filled_shells": {"La 5d": {"electrons_per_atom": 2.2, "centre_eV": -1.57, "lower_mark_eV": -4.9, "upper_mark_eV": -0.2}, "La 4f": {"electrons_per_atom": 0.1, "centre_eV": -1.27, "lower_mark_eV": -3.4, "upper_mark_eV": -0.2}, "Ni 3d": {"electrons_per_atom": 8.8, "centre_eV": -2.03, "lower_mark_eV": -2.5, "upper_mark_eV": -1.1}, "Si 3p": {"electrons_per_atom": 2.9, "centre_eV": -1.97, "lower_mark_eV": -3.3, "upper_mark_eV": -0.9}}, "states_at_the_fermi_level_per_eV_per_atom": 0.65, "mean_states_per_eV_per_atom_in_ranges_from_the_fermi_level": {"−1.5 to 0 eV": 0.83, "−0.3 to 0 eV": 0.77, "0 to 0.3 eV": 0.83, "0 to 1.5 eV": 1.11}, "shares_at_the_fermi_level_percent": {"La 5d": 76, "Si 3p": 7, "La 4f": 6, "Ni 3d": 3, "the rest": 8}, "states_at_the_fermi_level_per_eV_per_atom_of_its_element": {"La 5d": 0.78, "La 4f": 0.066, "Ni 3d": 0.28, "Si 3p": 0.15}}, "ground_state": {"method": "r²SCAN", "program": "our DFT code", "energy_above_hull_meV_per_atom": 8, "magnetic_order": "antiferromagnetic"}, "notes_on_the_results": {"notes": ["Within 1.5 eV of the Fermi level the density of states, per eV and atom and averaged over about 0.1 eV, is highest (1.45) at the upper end of that range. Within 1.5 eV of the Fermi level it is lowest (0.48) at −0.80 eV."]}, "run_times": {"this_property": ["Our DFT code, r²SCAN single point with density of states (32 atoms, 48 k-points, 384-point k-mesh for the density of states, spin-polarised): 21 min on 32 vCPUs (Intel Xeon)."]}}